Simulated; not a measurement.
{"material": "amorphous As₁₇Sb₁₃Se₅₅.₃Te₁₄.₇", "family": "chalcogenide glasses", "design": {"Ge": 0, "As": 17, "Sb": 13, "Si": 0, "Ga": 0, "chalcogens": {"Se": 79, "Te": 21}}, "nominal_atomic_percent": {"As": 17, "Sb": 13, "Se": 55.3, "Te": 14.7}, "method": "One small cell of this glass. Two learned potentials were used, both NEPs fitted to r²SCAN-D3. The second is the first, fitted further with 1,739 structures of Sb with S, Se or Te. The second quenched this cell from the melt, at the density of its own larger glasses. The first's quench, which is also among the runs, only gave the glass's own record its density. r²SCAN-D3 in the DFT code relaxed the atoms without spin, with the volume held, and HSE06 was run on the result. A gap lies between a cell's highest filled and lowest empty levels at Γ. The gap without tail states leaves about four orbitals per hundred atoms out of each band. The formation energy is from the elements' crystals, with no correction. The quench is many orders of magnitude faster than any real melt's, and the glass has no hydrogen or pores, so a deposited film may be denser or lighter. This composition may crystallise or unmix when it is really melted. The potentials' structures are approximate, which can leave the gaps a little too narrow, and the second's haven't been compared with measurements. No glass with Sb and without Ge was compared with measurements.", "check_against_measurements": "None of these values has been checked against measurements.", "atoms_in_the_cell": {"As": 14, "Sb": 10, "Se": 44, "Te": 12}, "shows_crystalline_order": false, "formation_energy_ev_per_atom": -0.05, "r2scan_gap_ev": null, "r2scan_gap_without_tail_states_ev": 1.421, "hse06_gap_ev": null, "hse06_gap_without_tail_states_ev": 1.863, "relaxation": {"converged": true, "largest_force_left_ev_per_angstrom": 0.039}, "structure_from_the_learned_potential": {"cubic_cell_side_angstrom": 13.504, "positions_angstrom": {"As": [[0.282, 10.546, 1.243], [6.293, 2.298, 9.614], [9.519, 6.465, 6.417], [12.499, 7.676, 8.876], [1.546, 0.778, 3.794], [5.28, 2.776, 13.387], [7.114, 3.772, 7.758], [12.918, 1.201, 11.894], [13.164, 10.864, 10.202], [7.879, 11.143, 4.165], [8.693, 6.529, 10.053], [2.976, 5.505, 13.319], [6.128, 11.7, 0.687], [0.11, 2.809, 4.249]], "Sb": [[5.183, 5.231, 2.788], [8.809, 6.347, 0.232], [7.443, 2.062, 2.902], [0.927, 0.441, 8.457], [10.004, 10.305, 7.288], [1.188, 4.516, 9.996], [11.215, 4.247, 11.981], [2.837, 3.353, 6.502], [1.258, 10.327, 5.702], [10.681, 10.977, 13.242]], "Se": [[5.599, 9.326, 0.889], [0.141, 2.83, 6.632], [5.787, 5.648, 8.565], [3.162, 0.861, 5.5], [5.24, 0.491, 8.395], [8.496, 1.243, 9.855], [7.495, 1.933, 0.28], [12.59, 11.222, 7.846], [5.282, 5.991, 0.31], [7.714, 4.661, 2.937], [2.232, 6.047, 7.789], [4.136, 0.857, 12.27], [10.8, 8.367, 5.73], [4.514, 12.647, 2.26], [0.195, 6.776, 6.951], [9.847, 7.758, 11.767], [0.041, 6.858, 10.824], [8.455, 4.5, 11.266], [1.914, 4.347, 4.095], [12.432, 1.73, 9.586], [12.306, 12.44, 1.17], [6.129, 12.663, 4.927], [4.347, 2.771, 2.095], [2.751, 2.228, 9.191], [0.506, 3.372, 12.468], [3.021, 9.792, 3.785], [3.096, 11.392, 7.255], [10.063, 1.773, 3.131], [9.906, 11.986, 5.255], [12.73, 9.346, 3.134], [11.071, 5.287, 0.826], [2.521, 7.498, 3.901], [11.223, 12.09, 10.942], [10.698, 5.892, 8.61], [12.642, 9.287, 13.054], [1.385, 12.491, 10.694], [5.772, 3.267, 5.898], [8.203, 12.133, 1.977], [10.82, 5.044, 4.932], [9.241, 8.223, 2.111], [2.151, 7.84, 0.11], [10.807, 1.842, 12.852], [8.264, 10.739, 10.376], [3.449, 5.349, 11.003]], "Te": [[2.733, 13.146, 0.466], [3.047, 9.361, 8.755], [5.787, 6.87, 6.275], [10.012, 2.704, 5.478], [0.177, 6.988, 2.897], [5.88, 9.691, 9.533], [7.016, 8.242, 3.261], [3.796, 9.359, 12.48], [6.735, 9.376, 6.918], [13.296, 12.625, 4.866], [7.374, 13.234, 7.118], [7.64, 12.931, 11.455]]}}, "structure_relaxed_by_dft": {"cubic_cell_side_angstrom": 13.504, "positions_angstrom": {"As": [[0.035, 10.806, 1.45], [6.128, 2.149, 9.59], [9.604, 6.291, 6.645], [12.526, 7.339, 8.741], [1.743, 0.829, 3.633], [5.269, 2.773, 13.121], [6.986, 3.817, 7.821], [12.81, 1.198, 11.774], [13.161, 10.835, 10.176], [8.104, 11.091, 4.381], [8.85, 6.615, 10.257], [3.002, 5.881, 13.297], [6.446, 11.81, 0.884], [0.348, 2.91, 4.102]], "Sb": [[5.118, 5.304, 2.547], [8.777, 6.356, 0.553], [7.245, 2.042, 2.869], [0.861, 0.434, 8.303], [10.146, 10.24, 7.514], [1.122, 4.37, 10.138], [11.154, 4.308, 12.159], [2.778, 3.236, 6.598], [1.309, 10.342, 5.543], [10.55, 10.93, 13.095]], "Se": [[5.927, 9.474, 0.681], [0.092, 2.828, 6.462], [5.895, 5.818, 8.685], [3.349, 0.917, 5.312], [5.298, 0.361, 8.245], [8.366, 1.219, 9.885], [7.476, 1.895, 0.264], [12.672, 11.202, 7.803], [5.366, 6.18, 0.092], [7.602, 4.668, 2.926], [2.439, 5.784, 7.753], [4.075, 0.852, 12.237], [10.873, 8.208, 5.958], [4.737, 12.759, 2.315], [0.431, 6.637, 6.878], [10.039, 7.705, 12.0], [0.246, 6.875, 10.685], [8.351, 4.618, 11.377], [2.178, 4.4, 4.169], [12.375, 1.755, 9.445], [11.854, 12.492, 1.285], [6.446, 12.692, 5.048], [4.109, 2.998, 1.7], [2.815, 2.081, 9.09], [0.332, 3.378, 12.559], [2.972, 9.908, 3.5], [3.101, 11.097, 7.354], [9.818, 1.712, 3.296], [10.129, 11.932, 5.531], [12.613, 9.369, 3.256], [10.936, 5.087, 1.124], [2.516, 7.643, 3.859], [11.148, 12.072, 10.82], [10.821, 5.533, 8.797], [12.689, 9.438, 13.154], [1.365, 12.512, 10.481], [5.523, 3.467, 6.01], [8.459, 12.108, 2.135], [10.855, 4.991, 5.099], [9.101, 8.168, 2.487], [2.212, 8.188, 13.119], [10.669, 1.807, 12.666], [7.921, 10.538, 10.714], [3.464, 4.984, 11.15]], "Te": [[2.985, 12.853, 0.488], [2.451, 9.087, 8.841], [5.949, 6.896, 6.352], [9.92, 2.623, 5.628], [0.245, 7.224, 2.63], [5.81, 9.571, 9.636], [6.613, 8.497, 2.934], [3.318, 9.797, 11.512], [6.862, 9.46, 6.964], [13.47, 12.728, 4.677], [7.645, 13.336, 7.3], [7.623, 12.905, 11.636]]}}, "notes_on_the_results": {"why_null": "Values of r2scan_gap_ev and hse06_gap_ev that aren't known to be sound are left out."}, "run_times": ["the first learned potential's quench at 0.5 K/ps in LAMMPS, 4 melts to a run, 4 runs (400 to 401 atoms): 4,796 to 5,018 s each on 4 vCPUs (AMD EPYC).", "the second learned potential's quench at 0.5 K/ps in LAMMPS, 16 melts to a run: 8,351 s on 16 vCPUs (AMD EPYC).", "the second learned potential's quench of small cells in LAMMPS, 6 cells to a run: 106 s on 8 vCPUs (AMD EPYC).", "r²SCAN-D3 relaxation of the atoms in the DFT code, 6 cells to a run: 330 s on 16 vCPUs (AMD EPYC).", "HSE06 single point, 6 cells to a run: 201 s on 16 vCPUs (AMD EPYC).", "r²SCAN-D3 single point, 6 cells to a run: 140 s on 16 vCPUs (Intel Xeon)."]}